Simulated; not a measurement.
{"property": "nucleation of a metal on a surface: a small cluster, flat against heaped", "metal": "W", "atoms": 5, "substrate": "TiN(111), with a full layer of O in the places of the next N", "series": ["W clusters on TiN(111), with a full layer of O in the places of the next N, by the number of atoms", "Clusters of 5 atoms on TiN(111), with a full layer of O in the places of the next N, by the metal", "Clusters of 5 W atoms, by the substrate"], "slab": "The slab was cut from the bulk crystal, with 7 atomic layers, of which 4 are Ti. The lowest 3 are held at the bulk's places. A held layer of O covers its back. Its cell has 108 atoms. The full, ordered layer is an idealised ending.", "method": "Plane-wave PAW DFT, with a dipole correction, a 3×3 k-mesh and 0.15 eV of Gaussian smearing, from which the energies are extrapolated to none. r²SCAN+rVV10 (cutoff 570 eV) chose the structures. RPBE (510 eV) and PBEsol (510 eV) relaxed those again wherever they give a value, with no wider search. All are on r²SCAN+rVV10's lattice. In the DFT code each final energy had a search for lower electronic states with collinear spins, which doesn't try every magnetic order. There is no spin–orbit, zero-point or thermal term, and no vibrations were calculated. The free atom is in each method's lowest state, which needn't be the real atom's.", "search": "The learned potentials PET-MAD-S v1.6.0 and PET-OMat-S v1.0.0 (with D3) and a third one relaxed 490 random, grown and altered starts, and any that split or came within 4.3 Å of its periodic image was dropped. r²SCAN+rVV10 at 450 eV on a 2×2 k-mesh shifted off Γ began to relax 23 of their low structures, and went on with 6, of which 3 had the full settings. A potential also chose some of the relaxations' steps, but every structure here ends on DFT's own forces (at most 0.06 eV/Å, or 0.08 in the other relaxed methods).", "definitions": "A cluster is heaped if an atom sits on top of others, or stands over 1.2 Å above one and clearly further from the slab, so an upright one counts. Any other is called flat, and can be tilted, puckered or even three-dimensional. Either may be a saddle. One under which a bond of the slab has parted counts apart, as reacted. Reactions, alloying and defects weren't searched for. But for their difference, the energies are of the lower of flat and heaped, and a positive binding is a gain.", "known_errors": "This method missed our own marks against measurements. In r²SCAN+rVV10, dimers' binding on metals had a median error of 47% (0.09 eV; always guessing the measured median gives 34%), too strong in 6 of 14, with the right sign in 10 of 11 changes over 0.1 eV. Lone atoms' binding, nearly all on metals, had a median error of 26% (0.53 eV; always guessing the measured median gives 15%), too strong in 21 of 26, with the right sign in 48 of 62 changes over 0.1 eV. Whether the flat cluster of six is the lower gave the observed wetting in 50 of 59 pairs, and wrongly said 'wets' in 9 and 'does not wet' in 0, while guessing that metals alone are wetted gets 50. No nitride, silica or passivated face was among these. A search of twice the effort from another seed, on 25 random pairs of this sort, ended over 0.1 eV lower for 8 of 129 structures and as much higher for 1 (by at most 1.2 eV, or 11% of that one's binding against free atoms). It found 6 forms that the first hadn't, and missed 3. With a denser mesh (and a metal one layer thicker) or a wider sheet, the binding per atom of 12 clusters of four against free atoms moved by at most 0.09 eV (2%). Heaped less flat moved by at most 0.11 eV (10% of its mean size), but for one case whose new search missed the lowest heap, by 2.0 eV.", "doubts": ["Some of these results are doubtful; see the notes after them."], "energies_eV": {"heaped less flat, for the whole cluster (positive if flat is lower)": {"r²SCAN+rVV10": -1.16, "RPBE": -1.69, "PBEsol": -1.31}, "binding per atom, against lone adatoms": {"r²SCAN+rVV10": 1.26, "RPBE": 1.28, "PBEsol": 0.96}, "binding of the last atom, against a lone adatom": {"r²SCAN+rVV10": 2.04, "RPBE": 2.39, "PBEsol": 1.91}, "energy per atom over the bulk metal": {"r²SCAN+rVV10": 3.22, "RPBE": 2.85, "PBEsol": 3.14}, "binding per atom, against free atoms": {"r²SCAN+rVV10": 5.13, "RPBE": 4.81, "PBEsol": 6.0}, "binding against two clusters, of 3 and 2 atoms": {"r²SCAN+rVV10": 3.97, "RPBE": 4.21, "PBEsol": 3.92}}, "agreement_on_the_sign": {"heaped less flat, for the whole cluster (positive if flat is lower)": "all 3 methods agree", "binding per atom, against lone adatoms": "all 3 methods agree"}, "structures_in_r²SCAN+rVV10": {"surface_cell_ang": [[10.35, 0.0], [-5.17, 8.96]], "flat": {"shape": "planar", "raised_atoms": 0, "distances_between_neighbours_ang": [2.3, 2.3, 2.44, 2.44, 2.5, 2.63, 2.63], "each_atom's_nearest_in_the_slab_ang": ["O 1.98", "O 1.92", "O 1.98", "O 2.01", "O 2.01"], "heights_over_the_clean_slab's_highest_atom_but_H_ang": [2.06, 1.86, 2.06, 2.16, 2.16], "largest_move_of_a_slab_atom_but_H_ang": 0.24, "bader_charge_e": 2.6, "atoms'_Hirshfeld_moments_muB": [0.7, 0.0, -0.7, 0.3, -0.3], "moment_of_the_cell_muB": 0.0, "work_function_eV": 4.53, "binding_within_the_cluster_lifted_off_and_frozen_eV": 15.73, "binding_of_that_frozen_cluster_to_the_slab_eV": 8.74, "distance_to_its_periodic_image_ang": 6.2, "atoms_from_its_middle_ang": ["W -0.45 1.71 0.00", "W -0.52 -0.91 -0.20", "W 1.71 0.47 0.00", "W 1.71 -1.84 0.10", "W -2.45 0.56 0.10"], "nearest_slab_atoms_ang": ["O -0.51 -0.88 -2.12", "O 2.21 0.76 -1.90", "O -0.45 2.30 -1.90", "O 2.14 -2.25 -1.82", "O -3.02 0.72 -1.82", "Ti 0.43 0.74 -3.09", "O -0.45 -3.75 -2.01", "O -3.02 -2.26 -2.01", "Ti -2.25 -0.78 -3.09", "Ti 0.46 -2.34 -3.09"]}, "heaped": {"shape": "three-dimensional", "raised_atoms": 2, "distances_between_neighbours_ang": [2.34, 2.36, 2.36, 2.38, 2.44, 2.5, 2.51, 2.84, 2.86], "each_atom's_nearest_in_the_slab_ang": ["O 3.05", "O 4.03", "O 2.19, O 2.19, O 2.43", "O 2.02", "O 2.12"], "heights_over_the_clean_slab's_highest_atom_but_H_ang": [3.01, 3.89, 1.63, 2.13, 2.06], "largest_move_of_a_slab_atom_but_H_ang": 0.27, "bader_charge_e": 2.15, "atoms'_Hirshfeld_moments_muB": [-0.1, 0.1, 0.2, 0.7, 0.1], "moment_of_the_cell_muB": 0.9, "work_function_eV": 3.65, "binding_within_the_cluster_lifted_off_and_frozen_eV": 19.13, "binding_of_that_frozen_cluster_to_the_slab_eV": 6.51, "distance_to_its_periodic_image_ang": 7.5, "atoms_from_its_middle_ang": ["W 1.40 1.08 0.47", "W 0.12 -0.70 1.35", "W 0.82 -0.93 -0.91", "W -0.77 1.37 -0.42", "W -1.57 -0.82 -0.48"], "nearest_slab_atoms_ang": ["O -0.95 1.94 -2.35", "O -1.00 -1.13 -2.50", "O 1.63 0.35 -2.49", "O 1.56 -2.42 -2.34", "O -3.50 0.38 -2.48", "Ti -0.10 0.42 -3.62", "Ti 2.55 -1.09 -3.56", "Ti -0.10 -2.64 -3.56", "O -3.51 -2.56 -2.49", "Ti -2.72 -1.09 -3.59"]}}, "lone_adatom": {"binding_against_the_free_atom_eV": {"r²SCAN+rVV10": 3.87, "RPBE": 3.53, "PBEsol": 5.04}, "in_r²SCAN+rVV10": {"each_atom's_nearest_in_the_slab_ang": ["O 1.94, O 1.94, O 1.94"], "heights_over_the_clean_slab's_highest_atom_but_H_ang": [0.89], "largest_move_of_a_slab_atom_but_H_ang": 0.28, "bader_charge_e": 1.32, "atoms'_Hirshfeld_moments_muB": [0.0], "moment_of_the_cell_muB": 0.0, "work_function_eV": 4.59}}, "free_atom's_unpaired_electrons": {"r²SCAN+rVV10": 6.0, "RPBE": 6.0, "PBEsol": 6.0}, "bulk_metal_cohesive_energy_eV": {"r²SCAN+rVV10": 8.35, "RPBE": 7.66, "PBEsol": 9.14}, "clean_slab_in_r²SCAN+rVV10": {"work_function_eV": 5.64}, "other_runs": "Those of the lone adatom, the clean slab and the other references are in this pair's record of two atoms, and each smaller cluster's in its own.", "notes_on_the_results": {"doubts": ["With 2 and 3 W a reacted structure lies lower in r²SCAN+rVV10, so the intact ones that the energies use are only metastable.", "The program questioned the state or energy of the flat cluster in PBEsol (uncompensated_moments)."]}, "run_times": ["relaxations with a learned potential, and not DFT, 5 runs (113 atoms): 1 to 27 s each on one shared H100.", "search for a cluster's structures on the learned potential PET-MAD-S v1.6.0 (113 atoms): 564 s on 8 vCPUs (Intel Xeon).", "search for a cluster's structures on the learned potential PET-OMat-S v1.0.0 (113 atoms): 564 s on 8 vCPUs (Intel Xeon).", "r²SCAN+rVV10 points of a first look at a cluster, in the DFT code, 10 runs (113 atoms): 134 to 1,049 s each on 16 vCPUs (AMD EPYC, Intel Xeon).", "r²SCAN+rVV10 points of a first look at a cluster (first steps chosen on PET-MAD-S v1.6.0, corrected to them), in the DFT code, 5 runs (113 atoms): 380 to 1,185 s each on 16 vCPUs (Intel Xeon).", "r²SCAN+rVV10 points of a first look at a cluster (first steps chosen on PET-OMat-S v1.0.0, corrected to them), in the DFT code, 8 runs (113 atoms): 173 to 1,056 s each on 16 vCPUs (AMD EPYC, Intel Xeon).", "r²SCAN+rVV10 points that relax a cluster (first steps chosen on PET-MAD-S v1.6.0, corrected to them), in the DFT code, 2 runs (113 atoms): 209 to 999 s each on 16 vCPUs (AMD EPYC).", "r²SCAN+rVV10 points that relax a cluster, with the search for lower states, in the DFT code, 2 runs (113 atoms): 2,293 to 2,974 s each on 32 vCPUs (AMD EPYC 9755, Intel Xeon).", "r²SCAN+rVV10 points that relax a cluster, with the search for lower states (first steps chosen on PET-MAD-S v1.6.0, corrected to them), in the DFT code (113 atoms): 862 s on 32 vCPUs (Intel Xeon).", "RPBE points that relax a cluster, with the search for lower states, in the DFT code, 2 runs (113 atoms): 1,172 to 2,744 s each on 32 vCPUs (AMD EPYC, AMD EPYC 9755).", "PBEsol points that relax a cluster, with the search for lower states, in the DFT code, 2 runs (113 atoms): 388 to 2,568 s each on 32 vCPUs (AMD EPYC, AMD EPYC 9755).", "r²SCAN+rVV10 single points of a cluster lifted off its slab, with the search for lower states, in the DFT code, 2 runs (5 atoms): 793 to 960 s each on 8 vCPUs (Intel Xeon)."]}